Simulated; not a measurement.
{"material": "P4₂/mnm GeO₂(110) on R3m MoS₂(0001)", "family": "junctions of semiconductors and insulators", "design": {"substrate": "MoS2 R3m", "film": "GeO2", "fit": 1}, "method": "One abrupt interface between two stoichiometric slabs in vacuum, at 0 K, with the film strained to the substrate. Indices are on the axes of each space group's standard setting. Each crystal was relaxed beforehand in r²SCAN+rVV10 in VASP. The learned potential PET-MAD ranked its faces and endings, and with D3 chose the arrangement, and but for magnetic metals and some other magnets set the film's thinning and inner displacements and each slab's far face, which DFT holds as they are. r²SCAN+rVV10 in our DFT code (PAW, 480 eV, dipole correction) relaxed up to 6 Å on each side of the interface, and the same atoms of each slab alone, for up to three pairs of endings. The values are those of the pair with the highest work of separation less the cost of its two cuts, which is the potential's less what the bare slabs gain in DFT. Band edges are those of the unstrained bulk crystals in HSE06, plus any spin–orbit shift from r²SCAN in VASP, lined up by the atoms' potentials in each slab's middle, and followed to the interface along any field there.", "check_against_measurements": {"summary": "The valence offsets were compared with published measurements on 103 pairs, whatever face was measured, and the conduction offsets on 40, many of them derived from measured gaps. They were 0.91 and 0.93 eV off (root mean square). Half of the valence offsets were within 0.38 eV, but 19 missed by over 1 eV, and the worst by 3.9 eV. Sorted afterwards, those with a face that is said to be made neutral by a partly filled plane, or with a warning of a field, did no better than predicting no change, and those with a gap of over 6 eV were about 1.2 eV off. The work and the dipole are unchecked. About a fifth of the library was added after this comparison: most of its magnets, ordered alloys and semimetals, every crystal of over 24 atoms, and those with Pr, Nd or a noble gas.", "properties": {"valence offset": {"bar": "missed, with a mean error in a change of 0.92 eV, against a bar of 0.35 and 1.76 for predicting no change", "least_change_taken_as_resolved": "0.95 eV"}, "conduction offset": {"bar": "missed, with a mean error in a change of 0.70 eV, against a bar of 0.35 and 1.42 for predicting no change", "least_change_taken_as_resolved": "0.95 eV"}}}, "known_limit": "Our DFT code often warns that a k-mesh, which is shifted off Γ, lacks the crystal's symmetry. For 107 bulk crystals with that warning, the HSE06 gaps were within 0.1 eV of VASP's. Its effect on the slabs is untested.", "warnings": ["Nothing tests how far the two crystals would react in time, or whether this interface could be grown. Other faces, endings or oxygen contents can give very different values."], "caution": "Some of these results are doubtful; see the notes after them.", "substrate": {"formula": "MoS2", "space_group": "R3m", "lattice_lengths_A": [3.178, 3.178, 18.608], "face": "(0001)", "cells_in_the_ending": 1, "outer_planes_before_relaxing": "S, Mo at 1.6 Å", "on_the_relaxed_bare_face": "each element's outermost atom lies at a depth of 0.0 Å for S and 1.6 Å for Mo", "hse06_gap_eV": 1.41, "r2scan_rvv10_gap_without_spin_orbit_coupling_eV": 1.02, "spin_orbit_coupling_included": true, "bare_ionisation_energy_eV": 5.74, "bare_electron_affinity_eV": 4.33}, "film": {"formula": "GeO2", "space_group": "P4_2/mnm", "lattice_lengths_A": [4.4, 4.4, 2.875], "face": "(110)", "cells_in_the_ending": 1, "outer_planes_before_relaxing": "O, Ge₂O₂ at 1.2 Å, O at 2.4 Å", "on_the_relaxed_bare_face": "each element's outermost atom lies at a depth of 0.0 Å for O and 1.1 Å for Ge", "note": "The lattice lengths are the unstrained crystal's, and the bare levels the strained film's.", "hse06_gap_eV": 3.75, "r2scan_rvv10_gap_without_spin_orbit_coupling_eV": 2.51, "spin_orbit_coupling_included": true, "bare_ionisation_energy_eV": 9.39, "bare_electron_affinity_eV": 5.64}, "fit": "2 cells of GeO₂(110) on 4 of MoS₂(0001), with [001] along [10-10], in 35.0 Å² and 120 atoms; the film is strained by +2.1% and −4.3% in the plane and +1.7% along its normal", "values": {"valence_offset_eV": -3.74, "conduction_offset_eV": -1.4, "work_of_separation_J_per_m2": 0.34, "shortest_distance_across_A": 3.0, "interface_dipole_eV": -0.08, "alignment": "staggered (type II), with the lower conduction edge in GeO₂ and the higher valence edge in MoS₂"}, "standard_errors": {"valence_offset_eV": 0.2, "conduction_offset_eV": 0.2, "interface_dipole_eV": 0.2}, "definitions": {"valence_offset_eV": "The film's valence edge less the substrate's.", "conduction_offset_eV": "The film's conduction edge less the substrate's.", "work_of_separation_J_per_m2": "The energy to part the interface into two relaxed slabs, with the film still strained.", "shortest_distance_across_A": "The shortest distance between an atom of the substrate and one of the film.", "interface_dipole_eV": "How far joining raises the film's levels against the substrate's, from where a common vacuum level puts them.", "standard_errors": "Rough allowances for tied endings, a field in a slab, charge in r²SCAN's bands or a semimetal's gap on the k-mesh. They aren't statistical, and leave out the method's own error."}, "search": ["the learned potential PET-MAD, with D3's dispersion, relaxed 32 placings, and has a work of separation of 0.45 J/m² for this one", "MoS₂ ends, before relaxing and in one cell of its face, in S, Mo at 1.6 Å", "GeO₂ ends, before relaxing and in one cell of its face, in O, Ge₂O₂ at 1.2 Å, O at 2.4 Å"], "other_endings": [], "bonding": "shortest distance across 3.00 Å (O–S, the film's atom first); contacts within 1.17 times their covalent radii and 0.7 Å of both atoms' shortest: none", "structure": {"cell_A": [[0.0, 5.504, 0.0], [-6.355, 0.0, 0.0], [0.0, 0.0, 56.0]], "symbols": "S Mo S S Mo S S Mo S S Mo S S Mo S S Mo S S Mo S S Mo S S Mo S S Mo S S Mo S S Mo S S Mo S S Mo S S Mo S S Mo S O Ge Ge O O O O Ge Ge O O O O Ge Ge O O O O Ge Ge O O O O Ge Ge O O O O Ge Ge O O O O Ge Ge O O O O Ge Ge O O O O Ge Ge O O O O Ge Ge O O O O Ge Ge O O O O Ge Ge O O O", "substrate_atoms": 48, "positions_from_the_learned_potential_A": [[-1.59, 0.93, 6.78], [-1.59, 2.76, 8.33], [-1.59, 0.93, 9.88], [-3.18, 0.0, 12.92], [-3.18, 1.83, 14.47], [-3.18, 0.0, 16.03], [-3.18, 1.83, 19.12], [-1.59, 0.92, 20.68], [-3.18, 1.83, 22.23], [-1.58, 0.91, 25.24], [-1.58, 2.74, 26.79], [-1.58, 0.91, 28.35], [-3.18, 3.68, 6.78], [-3.18, 0.01, 8.33], [-3.18, 3.68, 9.88], [-4.77, 2.75, 12.92], [-4.77, 4.59, 14.47], [-4.77, 2.75, 16.03], [-4.77, 4.59, 19.12], [-3.18, 3.67, 20.68], [-4.77, 4.59, 22.23], [-3.17, 3.66, 25.24], [-3.17, 5.49, 26.79], [-3.18, 3.66, 28.35], [-4.77, 0.93, 6.78], [-4.77, 2.76, 8.33], [-4.77, 0.93, 9.88], [-0.0, 0.0, 12.92], [-0.0, 1.83, 14.47], [-6.36, 0.0, 16.03], [-0.0, 1.83, 19.12], [-4.77, 0.92, 20.68], [-6.36, 1.83, 22.23], [-4.76, 0.91, 25.23], [-4.76, 2.74, 26.79], [-4.76, 0.91, 28.34], [-0.0, 3.68, 6.78], [-0.0, 0.01, 8.33], [-0.0, 3.68, 9.88], [-1.59, 2.75, 12.92], [-1.59, 4.59, 14.47], [-1.59, 2.75, 16.03], [-1.59, 4.59, 19.12], [-0.0, 3.67, 20.68], [-1.59, 4.59, 22.23], [-6.35, 3.66, 25.23], [-6.35, 5.49, 26.79], [-6.35, 3.66, 28.34], [-2.41, 2.24, 49.22], [-5.58, 2.24, 47.81], [-2.4, 3.62, 48.11], [-0.4, 3.62, 48.1], [-4.41, 3.62, 48.1], [-2.4, 2.24, 46.76], [-5.58, 2.24, 46.0], [-2.4, 2.24, 44.86], [-5.58, 3.62, 44.75], [-3.65, 3.62, 44.8], [-1.16, 3.62, 44.8], [-5.58, 2.24, 43.57], [-2.4, 2.24, 42.86], [-5.58, 2.24, 41.63], [-2.4, 3.62, 41.63], [-0.45, 3.62, 41.63], [-4.35, 3.63, 41.63], [-2.4, 2.24, 40.41], [-5.58, 2.24, 39.69], [-2.4, 2.24, 38.47], [-5.58, 3.62, 38.47], [-3.63, 3.62, 38.47], [-1.18, 3.63, 38.47], [-5.58, 2.24, 37.24], [-2.4, 2.24, 36.53], [-5.58, 2.24, 35.27], [-2.41, 3.62, 35.36], [-0.47, 3.62, 35.29], [-4.34, 3.62, 35.3], [-2.41, 2.24, 34.1], [-5.58, 2.24, 33.35], [-2.41, 2.24, 32.29], [-5.58, 3.62, 32.02], [-3.58, 3.62, 32.0], [-1.24, 3.62, 31.98], [-5.59, 2.24, 30.89], [-2.41, 5.0, 49.22], [-5.58, 5.0, 47.81], [-2.4, 0.87, 48.11], [-0.4, 0.87, 48.1], [-4.41, 0.87, 48.1], [-2.4, 5.0, 46.76], [-5.58, 5.0, 46.0], [-2.4, 5.0, 44.86], [-5.58, 0.87, 44.75], [-3.65, 0.87, 44.8], [-1.16, 0.87, 44.8], [-5.58, 5.0, 43.57], [-2.4, 5.0, 42.86], [-5.58, 5.0, 41.63], [-2.4, 0.87, 41.63], [-0.45, 0.86, 41.63], [-4.35, 0.87, 41.63], [-2.4, 5.0, 40.41], [-5.58, 5.0, 39.69], [-2.4, 5.0, 38.47], [-5.58, 0.87, 38.47], [-3.63, 0.86, 38.47], [-1.18, 0.87, 38.47], [-5.58, 5.0, 37.24], [-2.4, 5.0, 36.53], [-5.58, 5.0, 35.27], [-2.41, 0.87, 35.36], [-0.47, 0.87, 35.29], [-4.34, 0.87, 35.29], [-2.41, 5.0, 34.1], [-5.58, 5.0, 33.35], [-2.41, 5.0, 32.29], [-5.58, 0.87, 32.02], [-3.57, 0.87, 31.98], [-1.23, 0.87, 32.0], [-5.58, 5.0, 30.89]], "relaxed_positions_A": [[-1.59, 0.93, 6.78], [-1.59, 2.76, 8.33], [-1.59, 0.93, 9.88], [-3.18, 0.0, 12.92], [-3.18, 1.83, 14.47], [-3.18, 0.0, 16.03], [-3.18, 1.83, 19.12], [-1.59, 0.92, 20.68], [-3.18, 1.83, 22.23], [-1.58, 0.91, 25.26], [-1.59, 2.74, 26.81], [-1.58, 0.91, 28.38], [-3.18, 3.68, 6.78], [-3.18, 0.01, 8.33], [-3.18, 3.68, 9.88], [-4.77, 2.75, 12.92], [-4.77, 4.59, 14.47], [-4.77, 2.75, 16.03], [-4.77, 4.59, 19.12], [-3.18, 3.67, 20.68], [-4.77, 4.59, 22.23], [-3.17, 3.66, 25.26], [-3.17, 5.49, 26.81], [-3.18, 3.66, 28.38], [-4.77, 0.93, 6.78], [-4.77, 2.76, 8.33], [-4.77, 0.93, 9.88], [0.0, 0.0, 12.92], [0.0, 1.83, 14.47], [-6.36, 0.0, 16.03], [0.0, 1.83, 19.12], [-4.77, 0.92, 20.68], [-6.36, 1.83, 22.23], [-4.76, 0.91, 25.26], [-4.77, 2.74, 26.81], [-4.75, 0.91, 28.35], [-0.0, 3.68, 6.78], [-0.0, 0.01, 8.33], [-0.0, 3.68, 9.88], [-1.59, 2.75, 12.92], [-1.59, 4.59, 14.47], [-1.59, 2.75, 16.03], [-1.59, 4.59, 19.12], [0.0, 3.67, 20.68], [-1.59, 4.59, 22.23], [-6.35, 3.66, 25.26], [-6.35, 5.49, 26.81], [-6.36, 3.66, 28.35], [-2.41, 2.25, 49.25], [-5.58, 2.25, 47.84], [-2.41, 3.62, 48.14], [-0.4, 3.62, 48.13], [-4.41, 3.62, 48.13], [-2.4, 2.25, 46.78], [-5.59, 2.25, 46.02], [-2.41, 2.25, 44.89], [-5.58, 3.62, 44.77], [-3.65, 3.62, 44.83], [-1.16, 3.62, 44.82], [-5.58, 2.25, 43.6], [-2.41, 2.25, 42.89], [-5.58, 2.25, 41.66], [-2.41, 3.62, 41.66], [-0.46, 3.62, 41.66], [-4.35, 3.63, 41.66], [-2.41, 2.25, 40.43], [-5.58, 2.25, 39.72], [-2.41, 2.25, 38.5], [-5.58, 3.62, 38.5], [-3.63, 3.62, 38.5], [-1.18, 3.63, 38.49], [-5.58, 2.25, 37.27], [-2.41, 2.25, 36.56], [-5.58, 2.25, 35.27], [-2.41, 3.62, 35.37], [-0.47, 3.62, 35.33], [-4.34, 3.62, 35.33], [-2.41, 2.25, 34.12], [-5.58, 2.25, 33.38], [-2.41, 2.25, 32.3], [-5.58, 3.62, 32.03], [-3.59, 3.62, 32.05], [-1.23, 3.62, 32.03], [-5.59, 2.25, 30.92], [-2.41, 5.0, 49.25], [-5.58, 5.0, 47.84], [-2.41, 0.87, 48.14], [-0.4, 0.87, 48.13], [-4.41, 0.87, 48.13], [-2.4, 5.0, 46.78], [-5.59, 5.0, 46.02], [-2.41, 5.0, 44.89], [-5.58, 0.87, 44.77], [-3.65, 0.87, 44.83], [-1.16, 0.87, 44.82], [-5.58, 5.0, 43.6], [-2.41, 5.0, 42.89], [-5.58, 5.0, 41.66], [-2.41, 0.87, 41.66], [-0.46, 0.87, 41.66], [-4.35, 0.88, 41.66], [-2.41, 5.0, 40.43], [-5.58, 5.0, 39.72], [-2.41, 5.0, 38.5], [-5.58, 0.87, 38.5], [-3.63, 0.87, 38.5], [-1.18, 0.88, 38.49], [-5.58, 5.0, 37.27], [-2.41, 5.0, 36.56], [-5.58, 5.0, 35.27], [-2.41, 0.87, 35.37], [-0.47, 0.87, 35.33], [-4.34, 0.87, 35.33], [-2.41, 5.0, 34.12], [-5.58, 5.0, 33.38], [-2.41, 5.0, 32.3], [-5.59, 0.87, 32.03], [-3.58, 0.87, 32.03], [-1.23, 0.87, 32.05], [-5.58, 5.0, 30.92]], "largest_force_eV_per_A": 0.056}, "notes_on_the_results": {"warnings": ["In r²SCAN's narrower gaps the two crystals' bands overlap, so charge that passes between them may make the offsets too small."]}, "run_times": ["structure search with the learned potential PET-MAD and D3 (120 atoms): 317 s on 16 vCPUs (AMD EPYC).", "r²SCAN+rVV10 potentials and edges of a bulk crystal in our DFT code, 2 runs (3 to 6 atoms): 4 to 9 s each on 16 vCPUs (AMD EPYC).", "HSE06 band edges of a bulk crystal in our DFT code, 2 runs (3 to 6 atoms): 5 to 17 s each on 16 vCPUs (AMD EPYC).", "r²SCAN+rVV10 relaxation of a slab in our DFT code, 3 runs (48 to 120 atoms): 58 to 689 s each on 16 vCPUs (AMD EPYC, Intel Xeon).", "r²SCAN+rVV10 single point of a slab in our DFT code, 3 runs (48 to 120 atoms): 31 to 303 s each on 16 vCPUs (AMD EPYC, Intel Xeon)."]}